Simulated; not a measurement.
{"property": "segregation of a dopant, solute or vacancy to a planar fault", "host": "W", "host_structure": "bcc", "fault": "coherent twin boundary on (1 1 2)", "guest": "Mo on a site of W", "series": ["Guests on sites of W at the coherent twin boundary on (1 1 2) in bcc W"], "definition": "A segregation energy is that of the cell with the guest at a site, less that with it at the reference, 9.1 Å from the fault's middle. A negative one means that the fault binds the guest. The crystal is mirrored across the boundary.", "method": "r²SCAN, with plane waves and PAW, in a fixed periodic cell of 168 sites, in which the faults lie 18 Å apart and the guest 9.0 Å from its images. The learned potential PET-MAD, which knows no charge, relaxed 15 starts, with the guest or its neighbours pushed off each site. r²SCAN relaxed every atom, from each ideal site, keeping each start's symmetry, with each grain's centre held sideways, and also the joint centre of the two twin planes. The plane waves faded out smoothly about a cutoff of 450 eV, with Gaussian smearing of 0.2 eV, and energies are taken to zero width. It was relaxed on 4×4×1 k-points, and its energy is on 7×7×2. The DFT code's search for lower electronic states ran on each final structure, on the coarser mesh, and included magnetic ones. PBEsol and RPBE repeated the main sites as single points on r²SCAN's structures, at 330 and 330 eV. The structures were scaled by 0.995 for PBEsol and 1.009 for RPBE, which brings the pure host to that functional's own volume. There is no spin–orbit coupling, and no vibration or temperature. Neighbours are listed out to 3.35 Å, or to 1.22 times the nearest one's distance if that is more.", "known_errors": "These segregation energies haven't been checked against measurements. Wider or longer cells, or denser k-meshes, moved the energies of ten substitutional solutes in nonmagnetic elemental metals by 0.005 eV (5%) on average, and at most by 0.02. Larger cells weren't tried in compounds. A search with three times the starts and no symmetry changed one of 13 cases drawn at random, none of them an interstitial, by over 0.01 eV. That was Ni in TiN, by 0.06, which can leave its site in several directions. A metal's expansion is an estimate, corrected by the finer mesh's stress and a guessed stiffness, and can differ by 0.05 Å from its relaxed structure's.", "segregation_energy_on_the_site_nearest_the_fault's_middle_eV": {"r2SCAN": -0.006, "PBEsol": -0.003, "RPBE": -0.005}, "agreement": "Every method is within 0.01 of zero.", "lowest_site_near_the_fault": {"height_ang": -1.37, "segregation_energy_eV": {"r2SCAN": -0.049, "PBEsol": -0.041, "RPBE": -0.042}}, "sites": [{"height_ang": 0.0, "segregation_energy_eV": {"r2SCAN": -0.006, "PBEsol": -0.003, "RPBE": -0.005}, "r2SCAN": {"without_the_guest": {"neighbours_ang": "2 W at 2.744, 6 W at 2.787, 4 W at 3.190, 2 W at 3.215", "bader_charge_e": 0.02}, "neighbours_ang": "2 W at 2.742, 6 W at 2.785, 4 W at 3.192, 2 W at 3.214", "move_off_the_site_ang": 0.0, "bader_charge_e": 0.18, "segregation_on_the_coarser_mesh_eV": -0.005}}, {"height_ang": -1.37, "segregation_energy_eV": {"r2SCAN": -0.049, "PBEsol": -0.041, "RPBE": -0.042}, "r2SCAN": {"without_the_guest": {"neighbours_ang": "1 W at 2.721, 2 W at 2.729, 3 W at 2.743, 2 W at 2.788, 1 W at 3.154, 2 W at 3.161, 2 W at 3.190", "bader_charge_e": -0.02}, "neighbours_ang": "1 W at 2.715, 2 W at 2.725, 2 W at 2.739, 1 W at 2.747, 2 W at 2.789, 1 W at 3.150, 2 W at 3.161, 2 W at 3.192", "move_off_the_site_ang": 0.0, "bader_charge_e": 0.13, "segregation_on_the_coarser_mesh_eV": -0.051}}, {"height_ang": -2.63, "segregation_energy_eV": {"r2SCAN": -0.021}, "r2SCAN": {"without_the_guest": {"neighbours_ang": "2 W at 2.729, 3 W at 2.743, 2 W at 2.752, 1 W at 2.785, 4 W at 3.163, 1 W at 3.172, 1 W at 3.215", "bader_charge_e": 0.0}, "neighbours_ang": "2 W at 2.725, 2 W at 2.740, 1 W at 2.743, 2 W at 2.749, 1 W at 2.783, 4 W at 3.164, 1 W at 3.172, 1 W at 3.215", "move_off_the_site_ang": 0.0, "bader_charge_e": 0.16, "segregation_on_the_coarser_mesh_eV": -0.021}}, {"height_ang": -7.81, "segregation_energy_eV": {"r2SCAN": 0.001}, "r2SCAN": {"without_the_guest": {"neighbours_ang": "7 W at 2.745, 1 W at 2.749, 6 W at 3.170", "bader_charge_e": 0.0}, "neighbours_ang": "7 W at 2.742, 1 W at 2.747, 6 W at 3.171", "move_off_the_site_ang": 0.0, "bader_charge_e": 0.17, "segregation_on_the_coarser_mesh_eV": 0.001}}, {"height_ang": -9.11, "role": "the reference", "stands_at_eV": 0.0, "r2SCAN": {"without_the_guest": {"neighbours_ang": "8 W at 2.745, 6 W at 3.169", "bader_charge_e": 0.0}, "neighbours_ang": "8 W at 2.743, 6 W at 3.170", "move_off_the_site_ang": 0.0, "bader_charge_e": 0.17}}], "relaxation_volume_at_the_reference_from_the_cell's_pressure_r2SCAN_ang3": -0.3, "clean_fault_r2SCAN": {"energy_mJ_per_m2": 827, "expansion_along_the_normal_ang": 0.09, "volume_for_each_site_ang3": 16.0}, "perfect_crystal_r2SCAN": {"space_group": "Im-3m (229)", "unstrained_cell_to_which_the_indices_refer": {"a_ang": 3.169, "b_ang": 3.169, "c_ang": 3.169, "alpha": 90.0, "beta": 90.0, "gamma": 90.0}, "bulk_modulus_at_fixed_shape_and_sites_GPa": 319}, "structures_r2SCAN": {"about": "The atoms are those nearest the guest, in Å from it, with z along the fault's normal.", "cell_ang": [[0.0, -8.963, 0.0], [8.233, 4.482, 0.0], [0.0, 0.0, 36.425]], "at_a_height_of_0.0_ang": ["Mo 0.000 0.000 0.000", "W -2.741 0.000 0.000", "W 2.743 0.000 0.000", "W -0.902 0.000 -2.632", "W -0.902 0.000 2.632", "W 0.933 -2.240 -1.369", "W 0.933 -2.240 1.369", "W 0.933 2.240 -1.369", "W 0.933 2.240 1.369", "W -1.812 2.242 -1.370", "W -1.812 2.242 1.370", "W -1.812 -2.242 -1.370", "W -1.812 -2.242 1.370", "W 1.842 0.000 -2.634", "W 1.842 0.000 2.634", "W 0.000 4.482 0.000", "W -3.647 0.000 -2.633", "W -3.647 0.000 2.633", "W 3.677 -2.241 -1.370", "W 3.677 -2.241 1.370", "W 3.677 2.241 -1.370", "W 3.677 2.241 1.370", "W 0.023 -2.240 -3.932", "W 0.023 -2.240 3.932", "W 0.023 2.240 -3.932", "W 0.023 2.240 3.932"], "at_the_reference": ["Mo 0.000 0.000 0.000", "W -0.913 2.239 1.293", "W 2.742 0.000 0.000", "W 0.913 2.239 -1.293", "W -0.913 -2.239 1.293", "W 0.913 -2.239 -1.293", "W -2.742 0.000 0.000", "W -0.918 0.000 -2.587", "W 0.918 0.000 2.587", "W -1.826 0.000 2.590", "W 1.826 0.000 -2.590", "W -1.832 2.241 -1.295", "W 1.832 2.241 1.295", "W -1.832 -2.241 -1.295", "W 1.832 -2.241 1.295", "W -3.657 -2.240 1.294", "W 3.657 2.240 -1.294", "W -3.657 2.240 1.294", "W 3.657 -2.240 -1.294", "W 0.000 -4.482 0.000", "W 0.007 2.240 3.884", "W -0.007 2.240 -3.884", "W 3.662 0.000 2.588", "W 0.007 -2.240 3.884", "W -0.007 -2.240 -3.884", "W -3.662 0.000 -2.588"]}, "run_times": ["r²SCAN relaxation of the perfect crystal, in the DFT code (1 atoms): 11 s on 8 vCPUs (AMD EPYC).", "a search of a boundary's structures on the learned potential PET-MAD (28 atoms): 39 s on 16 vCPUs (Intel Xeon).", "r²SCAN relaxation of a fault, with single points of it and of the perfect crystal, in the DFT code (28 atoms): 978 s on 16 vCPUs (AMD EPYC).", "a search of a guest's sites and forms on the learned potential PET-MAD (168 atoms): 59 s on 16 vCPUs (AMD EPYC).", "r²SCAN runs of the wide cell without a guest, in the DFT code, 2 runs (168 atoms): 280 to 742 s each on 16 vCPUs (AMD EPYC, AMD EPYC 9755).", "r²SCAN relaxation and single point of a guest at one site, in the DFT code, 5 runs (168 atoms): 2,209 to 4,233 s each on 32 vCPUs (AMD EPYC 9755, Intel Xeon).", "PBEsol search for the perfect crystal's volume, in the DFT code (1 atoms): 5 s on 8 vCPUs (AMD EPYC).", "PBEsol single points on r²SCAN's structures, in the DFT code, 3 runs (168 atoms): 1,455 to 2,761 s each on 16 vCPUs (AMD EPYC, AMD EPYC 9755, Intel Xeon).", "RPBE search for the perfect crystal's volume, in the DFT code (1 atoms): 5 s on 8 vCPUs (AMD EPYC).", "RPBE single points on r²SCAN's structures, in the DFT code, 3 runs (168 atoms): 1,152 to 1,510 s each on 16 vCPUs (AMD EPYC, Intel Xeon 6975P-C)."]}